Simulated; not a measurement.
{"formula": "AlPSe4", "space_group": "P-42c", "property": "infrared spectrum", "method": {"name": "r²SCAN+rVV10, from the harmonic vibrations at Γ and the Born charges, with the response to a field in r²SCAN", "program": "dft", "known_error": "In our tests of r²SCAN on 200 measured infrared and Raman lines of 41 crystals, half of the frequencies were within 1.6% and nine in ten within 7%, soft ones worst, but no intensity was compared with a measurement."}, "notes": ["By symmetry, the optical modes are 3A1 + 3B1, seen in Raman spectra alone; 4B2 + 9E, seen in both Raman and infrared spectra; and 5A2, seen in neither.", "Only a few kinds of bond are examined in naming a mode's motion, so it may also stretch others.", "The lines are at their harmonic, transverse frequencies. Stability away from Γ wasn't calculated. Intensities are areas, averaged over directions and for a mole of the formula as it's written. A relative one has the largest as 100, and is null where symmetry forbids the line. Brackets give the direction of the field that is absorbed. Only the main shares of the kinetic energy are given.", "The remaining notes are on the crystal's structure and ground state.", "The gap in r²SCAN+rVV10 is typically 20 to 30% too narrow, by our tests."], "values": {"infrared_active_lines": 13, "strongest_line_cm-1": 364, "its_intensity_km_per_mol": 1144, "total_intensity_km_per_mol": 1497, "highest_polar_longitudinal_frequency_cm-1": 480, "lines": [{"frequency_cm-1": 47, "symmetry": "E (⊥ c)", "relative_intensity": 0, "raman_active": true, "kinetic_energy": "Se 99%"}, {"frequency_cm-1": 56, "symmetry": "A2", "relative_intensity": null, "raman_active": false, "kinetic_energy": "Se 86%"}, {"frequency_cm-1": 56, "symmetry": "E (⊥ c)", "relative_intensity": 0, "raman_active": true, "kinetic_energy": "Se 84%"}, {"frequency_cm-1": 78, "symmetry": "A1", "relative_intensity": null, "raman_active": true, "kinetic_energy": "Se 100%"}, {"frequency_cm-1": 84, "symmetry": "A2", "relative_intensity": null, "raman_active": false, "kinetic_energy": "Se 87%"}, {"frequency_cm-1": 85, "symmetry": "E (⊥ c)", "relative_intensity": 0, "raman_active": true, "kinetic_energy": "Se 86%"}, {"frequency_cm-1": 88, "symmetry": "B2 (∥ c)", "relative_intensity": 0, "raman_active": true, "kinetic_energy": "Se 83%, Al 17%"}, {"frequency_cm-1": 94, "symmetry": "B1", "relative_intensity": null, "raman_active": true, "kinetic_energy": "Se 100%"}, {"frequency_cm-1": 117, "symmetry": "E (⊥ c)", "relative_intensity": 0, "raman_active": true, "kinetic_energy": "Se 88%"}, {"frequency_cm-1": 129, "symmetry": "A2", "relative_intensity": null, "raman_active": false, "kinetic_energy": "Se 85%"}, {"frequency_cm-1": 138, "symmetry": "B2 (∥ c)", "relative_intensity": 0, "raman_active": true, "kinetic_energy": "Se 89%"}, {"frequency_cm-1": 194, "symmetry": "B1", "relative_intensity": null, "raman_active": true, "kinetic_energy": "Se 100%"}, {"frequency_cm-1": 195, "symmetry": "A1", "relative_intensity": null, "raman_active": true, "kinetic_energy": "Se 100%"}, {"frequency_cm-1": 199, "symmetry": "E (⊥ c)", "relative_intensity": 0, "raman_active": true, "kinetic_energy": "Se 91%"}, {"frequency_cm-1": 236, "symmetry": "A1", "relative_intensity": null, "raman_active": true, "kinetic_energy": "Se 100%"}, {"frequency_cm-1": 238, "symmetry": "B1", "relative_intensity": null, "raman_active": true, "kinetic_energy": "Se 100%"}, {"frequency_cm-1": 305, "symmetry": "B2 (∥ c)", "relative_intensity": 5, "raman_active": true, "kinetic_energy": "Al 64%, Se 24%"}, {"frequency_cm-1": 309, "symmetry": "A2", "relative_intensity": null, "raman_active": false, "kinetic_energy": "Al 61%, Se 22%, P 18%"}, {"frequency_cm-1": 310, "symmetry": "E (⊥ c)", "relative_intensity": 2, "raman_active": true, "kinetic_energy": "Al 64%, Se 22%"}, {"frequency_cm-1": 364, "symmetry": "E (⊥ c)", "relative_intensity": 100, "raman_active": true, "kinetic_energy": "Al 52%, P 33%, Se 16%"}, {"frequency_cm-1": 434, "symmetry": "B2 (∥ c)", "relative_intensity": 17, "raman_active": true, "kinetic_energy": "P 69%, Se 20%", "motion": "stretches P–Se"}, {"frequency_cm-1": 437, "symmetry": "E (⊥ c)", "relative_intensity": 3, "raman_active": true, "kinetic_energy": "P 65%, Se 21%", "motion": "stretches P–Se"}, {"frequency_cm-1": 443, "symmetry": "A2", "relative_intensity": null, "raman_active": false, "kinetic_energy": "P 64%, Se 20%, Al 16%", "motion": "stretches P–Se"}, {"frequency_cm-1": 480, "symmetry": "E (⊥ c)", "relative_intensity": 0, "raman_active": true, "kinetic_energy": "P 56%, Al 34%", "motion": "stretches P–Se"}]}, "structure": {"cell": {"a": 6.046, "c": 9.042}, "sites": [["Al", "2a", 0, 0, 0.25], ["P", "2b", 0.5, 0, 0.25], ["Se", "8n", 0.2048, 0.271, 0.6134]], "relaxed_in": "r²SCAN+rVV10", "starting_structure": "a guess, made by putting other elements into another crystal's structure, and relaxing or resizing it with learned potentials"}, "ground_state": {"method": "r²SCAN+rVV10", "program": "dft", "energy_above_hull_meV_per_atom": 0, "magnetic_order": "none"}, "notes_on_the_results": {"notes": ["The Born charges, as means over directions and each element's atoms, are 2.18 for Al, 2.17 for P and −1.09 for Se. A line's dipole needn't follow from the mean Born charges, since their principal values run from 0.94 to 3.66 for Al, from 0.72 to 4.09 for P and from −1.75 to −0.62 for Se."]}, "run_times": {"this_property": ["r²SCAN+rVV10 finite-difference Γ-point phonons with their ground state (12 atoms, 75 k-points): 62 s on 16 vCPUs (AMD EPYC).", "r²SCAN DFPT permittivity and Born charges with their ground state (12 atoms, 75 k-points, further k-points of its own for the field's response): 15 s on 16 vCPUs (AMD EPYC).", "Together these used 21 vCPU-minutes."]}}